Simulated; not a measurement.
{"film": "amorphous Ga–Zn oxide (Ga:Zn = 1:1)", "defect": "one H in an oxygen vacancy", "series": "Single H atoms in oxygen vacancies in amorphous Ga–Zn oxide (Ga:Zn = 1:1), from site to site", "method": "Plane-wave PAW DFT in our DFT code, at the one k-point (¼, ¼, ¼) and at the film's own fixed lattice. r²SCAN found the structures, with the middle of a smooth cutoff at 330 eV in the searches and then at 540 eV. HSE06, DD-PBE0 and HISS are single points at those structures, at 510 eV. DD-PBE0 has 1/ε∞ = 0.306 of exact exchange, by the film's calculated ε∞, and HISS is a double range-separated hybrid. An even number of electrons was relaxed without spin, and then tested for a lower magnetic state in r²SCAN, but in the hybrids only at saddles with a narrow gap. \"HSE06, relaxed\" is no single point, but has each structure converged again in HSE06. At each charge DFT relaxed starting structures about the site, and for a full shell that stayed there a learned potential proposed more. The lowest form at the site was taken, which needn't be the lowest in the cell. Where hops were searched, it then settled, step by step, into any lower minimum that it reaches with its electrons kept, either over less than 0.2 eV or, if that minimum is no hop away, by a way no higher than its lowest hop. Values are for the settled form unless they say otherwise. Only forms with the H on metal were searched, and a hydroxyl beside trapped electrons may lie lower. Further electrons count as the defect's if a metal within 4.2 Å of the H has a good share of them, so their trap may be a new bond beside it. Some starts at −1 moved metals or an O by 1 to 3 Å to make room for one, and how fast such a form arises is unknown. The learned potential followed up only the first round of those starts, and only where that gave a new or lower form. A hop moves an O or H by over 1.5 Å to another site, or changes what an H is bonded to. It keeps any trapped electrons at every minimum and saddle on its way, and in r²SCAN has a barrier back of at least 0.15 eV. Its barrier is r²SCAN's highest saddle over the start, with no zero-point energy or correction for images. Where it has several, those within 0.1 eV of that one were tested too, and some lower ones, as where its prefactor is large. Its rate adds the waiting time over any of them that lengthens the wait by a quarter or more in some method. An untested one may still be the slowest. A rate is along that one way, and counts no time in any minimum but the start. A hop's end may fall further. A single hop may be undone, so these aren't the activation energies of diffusion. Climbing-image nudged elastic bands (NEBs) ran towards the likeliest neighbouring minima. A saddle was sought at each hump, and any that converged was relaxed down both sides, until saddles, or NEBs with no hump, joined the two ends, or a few rounds had run. The lowest hops found are given, with each sort of end in turn. Rates are from harmonic transition-state theory with quantum modes and no thermal expansion, times Skodje and Truhlar's tunnelling factor for a parabolic barrier. A prefactor is one saddle's rate divided by exp(−barrier/kT), so it includes the zero-point energy, which the barrier leaves out. Every method's rate has r²SCAN's prefactor, in which any other mode within 15 cm⁻¹ of zero counts as 15. The modes are the whole cell's, at the lower cutoff. Structures and charges are r²SCAN's. In, Ga and Zn count as bonded to O within 2.65, 2.35 and 2.5 Å, and to H within 2.45, 2.2 and 2.25. A bond to O is broken or made if it passes that by 0.15 Å on both sides. Coordinates are in Å from the O, the vacant site, the H or the middle of two H.", "film's_making": "The film is modelled by 8 cubic, periodic and stoichiometric cells of 162 atoms, with no surface and no hydrogen of their own. A learned potential cooled each from a melt, at 10 K/ps from 1,900 to 700 K, at no pressure. r²SCAN relaxed the cells to zero pressure, though a cube keeps a shear stress of about 1 GPa, and aged them: it put a vacancy (neutral, and +2) or a proton at each O, or a hydride beside each metal atom, relaxed, undid that and relaxed again, and kept any form that was over 0.04 eV lower with no O–O or metal–metal bond. A wider search can still find lower ones. A sputtered or ALD film isn't made so, and its structure may differ.", "known_errors": "At 34 sites r²SCAN's search was repeated with twice the effort and another seed. Of their 50 lowest barriers, 37 stayed within 0.05 eV. The rest moved by a median of 24%, and three several-fold, mostly as the defect began in another form. At the full cutoff and with opposite finite differences, 12 hops' r²SCAN prefactors moved by 0.08 of a decade (root mean square; 20%), but the harmonic approximation itself wasn't tested. Converged again in cells eight times as large, in r²SCAN at the lower cutoff, 61 barriers moved by 0.10 eV (root mean square; 12% of their mean), and most where the defect rearranges the film widely. Nine more had saddles whose filled level lay over r²SCAN's conduction edge or within 0.3 eV of it, and at least four of those ionised. Even with their electrons kept at the defect, the nine fell by 25% on average (17% in HSE06 at those structures), and two by over 75%. At the same structures, 31 r²SCAN barriers differed in VASP by 0.05 eV (root mean square; 6%). Against the RPA at the same structures, 36 barriers of defects with H were on average 12% lower in r²SCAN, and 7 to 8% in HSE06 and DD-PBE0, while HISS's scattered by 12%. For 24 of bare vacancies, the root mean square difference was 5% in HSE06 and DD-PBE0, 10% in r²SCAN and 14% in HISS.", "lab_check": "We found no measured barrier or rate that is known to be this defect's, so these values are unchecked. Models of films' anneals and transistors' drift that were built on like calculations have missed their tests against measurements.", "cell": {"atoms": "Ga36 Zn36 O90", "side_Å": 12.53, "film's_density_g/cm³": 5.17}, "site": "cell 2, site 98 (Ga2Zn2), an O that was chosen at random, apart from its cell's others", "charges": [{"charge": "+1", "start": {"vacant_O_site_in_the_perfect_film": {"its_metals_(and_how_many_O_each_has)": "Ga at 1.90 Å (4 O), Zn at 2.01 Å (4 O), Zn at 2.07 Å (4 O), Ga at 2.11 Å (5 O)", "Bader_charge_e": -1.32, "electron's_potential_energy_over_the_mean_at_O_eV": 0.18}, "hydrogen_is": "H on metal", "hydrogen": [{"nearest_O_Å": 2.603, "its_metals": "Zn at 1.68 Å (3 O), Zn at 1.71 Å (3 O)", "Bader_charge_e": -0.45}]}, "search": "36 relaxations at neighbouring places, 26 NEBs and 29 saddles", "ionising": "It can give electrons to the conduction band, as it becomes a hydroxyl. In r²SCAN the lowest such way found has its top 1.72 eV over the start. That is only an upper bound, and has no rate, since the band lies well over its true edge at this k-point.", "hops": [{"hop": "H moves among the metals", "saddles_on_the_way": 2, "H_moves_Å": [3.7], "film's_change": {"furthest_move": "O by 1.45 Å", "move_over_0.5_Å": "5 O and 1 Zn", "bonds_broken": "3 Zn–O", "bonds_made": "2 Ga–O and 3 Zn–O"}, "saddle": {"its_unstable_mode_moves_most": "H", "hydrogen": [{"nearest_O_Å": 2.232, "its_metals": "Ga at 1.63 Å (4 O), Zn at 1.98 Å (4 O)", "Bader_charge_e": -0.41}], "atoms_within_3.5_Å_of_the_moving_H_xyz": "H 0.00 0.00 0.00; Ga -1.61 0.22 -0.04; Zn 0.76 0.93 -1.57; O -1.29 -1.39 1.18; O -0.92 1.94 -0.86; O 2.19 0.99 -0.26; Zn -0.50 -0.29 2.59; Zn 0.32 -2.54 0.72; O 0.71 -0.77 -2.59; O 1.98 -2.28 -0.30; O 1.35 0.82 2.59; O -2.79 -0.33 -1.32; Ga 2.22 1.95 1.26; Zn 3.17 -0.63 -0.17; O -3.14 1.00 0.97", "imaginary_wavenumber_cm⁻¹": 181}, "end": {"hydrogen_is": "H on metal", "hydrogen": [{"nearest_O_Å": 2.372, "its_metals": "Ga at 1.70 Å (4 O), Zn at 1.76 Å (3 O)", "Bader_charge_e": -0.46}]}, "end_over_the_start_eV": {"r²SCAN": 1.13, "HSE06": 1.19, "DD-PBE0": 1.24, "HISS": 1.43, "HSE06, relaxed": 1.19}, "barrier_eV": {"r²SCAN": 1.28, "HSE06": 1.32, "DD-PBE0": 1.35, "HISS": 1.49, "HSE06, relaxed": 1.32}, "barrier's_range_across_methods": {"eV": 0.2, "percent_of_their_mean": 15}, "zero-point_change_eV": -0.03, "rates": {"100 °C": {"prefactor_THz": 1.7, "log10_of_the_rate_per_second": {"r²SCAN": -5.1, "HSE06": -5.6, "DD-PBE0": -6.0, "HISS": -7.9, "HSE06, relaxed": -5.6}, "range_in_decades": 2.7, "H's_rate_over_D's": 1.1}, "250 °C": {"prefactor_THz": 1.5, "log10_of_the_rate_per_second": {"r²SCAN": -0.2, "HSE06": -0.5, "DD-PBE0": -0.9, "HISS": -2.2, "HSE06, relaxed": -0.6}, "range_in_decades": 2.0, "H's_rate_over_D's": 1.1}, "400 °C": {"prefactor_THz": 1.4, "log10_of_the_rate_per_second": {"r²SCAN": 2.5, "HSE06": 2.3, "DD-PBE0": 2.0, "HISS": 1.0, "HSE06, relaxed": 2.2}, "range_in_decades": 1.5, "H's_rate_over_D's": 1.1}}}, {"hop": "H moves among the metals", "saddles_on_the_way": 1, "H_moves_Å": [4.5], "film's_change": {"furthest_move": "O by 1.50 Å", "move_over_0.5_Å": "5 O and 1 Zn", "bonds_broken": "1 Ga–O and 3 Zn–O", "bonds_made": "3 Ga–O and 4 Zn–O"}, "saddle": {"its_unstable_mode_moves_most": "H", "hydrogen": [{"nearest_O_Å": 2.253, "its_metals": "Ga at 1.73 Å (4 O), Zn at 1.77 Å (4 O), Ga at 2.16 Å (4 O)", "Bader_charge_e": -0.48}], "atoms_within_3.5_Å_of_the_moving_H_xyz": "H 0.00 0.00 0.00; Ga 0.26 -0.88 -1.46; Zn -1.14 -0.74 1.13; Ga 1.74 -0.43 1.22; O 1.97 -0.89 -0.62; O 0.34 0.10 2.37; O -0.64 -2.30 -0.21; O -0.13 0.76 -2.32; O -2.34 0.66 0.52; O 0.23 2.52 0.24; Ga 0.56 2.30 -1.56; Ga -1.58 2.33 0.64; O 1.73 -2.25 1.65; Zn 2.32 2.28 0.67; O 2.35 2.07 -1.25; Ga 0.90 -3.24 0.31", "imaginary_wavenumber_cm⁻¹": 126}, "end": {"hydrogen_is": "H on metal", "hydrogen": [{"nearest_O_Å": 2.457, "its_metals": "Ga at 1.57 Å (3 O)", "Bader_charge_e": -0.44}]}, "end_over_the_start_eV": {"r²SCAN": 1.04, "HSE06": 1.08, "DD-PBE0": 1.12, "HISS": 1.24, "HSE06, relaxed": 1.08}, "barrier_eV": {"r²SCAN": 1.49, "HSE06": 1.53, "DD-PBE0": 1.59, "HISS": 1.75, "HSE06, relaxed": 1.54}, "barrier's_range_across_methods": {"eV": 0.26, "percent_of_their_mean": 17}, "zero-point_change_eV": -0.01, "rates": {"100 °C": {"prefactor_THz": 0.9, "log10_of_the_rate_per_second": {"r²SCAN": -8.1, "HSE06": -8.8, "DD-PBE0": -9.5, "HISS": -11.7, "HSE06, relaxed": -8.8}, "range_in_decades": 3.5, "H's_rate_over_D's": 0.9}, "250 °C": {"prefactor_THz": 0.82, "log10_of_the_rate_per_second": {"r²SCAN": -2.4, "HSE06": -2.9, "DD-PBE0": -3.4, "HISS": -4.9, "HSE06, relaxed": -2.9}, "range_in_decades": 2.5, "H's_rate_over_D's": 0.9}, "400 °C": {"prefactor_THz": 0.8, "log10_of_the_rate_per_second": {"r²SCAN": 0.8, "HSE06": 0.4, "DD-PBE0": 0.0, "HISS": -1.2, "HSE06, relaxed": 0.4}, "range_in_decades": 2.0, "H's_rate_over_D's": 1.0}}}, {"hop": "from H on metal to a hydroxyl", "saddles_on_the_way": 1, "H_moves_Å": [2.28], "film's_change": {"furthest_move": "Zn by 1.60 Å", "move_over_0.5_Å": "2 Zn and 1 Ga", "bonds_broken": "1 Ga–O and 4 Zn–O", "bonds_made": "2 Ga–O and 5 Zn–O"}, "saddle": {"its_unstable_mode_moves_most": "H", "hydrogen": [{"nearest_O_Å": 1.385, "next_O_Å": 2.76, "between_those_O_Å": 3.66, "nearest_O's_metals": "Ga at 1.82 Å (4 O), Zn at 2.02 Å (4 O), Zn at 2.38 Å (4 O)", "its_metals": "Zn at 1.73 Å (4 O), Zn at 1.88 Å (3 O)", "Bader_charge_e": 0.01}], "atoms_within_3.5_Å_of_the_moving_H_xyz": "H 0.00 0.00 0.00; O 0.12 1.15 -0.76; Zn 1.11 -1.01 -0.86; Zn -0.50 -1.21 1.35; Ga -1.63 1.32 -1.21; O -2.40 -0.60 1.24; O -2.31 -0.39 -1.58; O 0.66 -0.43 2.73; O 2.81 -0.50 0.04; Zn 0.91 2.82 0.08; O 0.33 2.47 1.95; O 0.07 -2.73 -1.90; Zn -1.13 -1.50 -2.77; Ga 1.37 1.24 2.83; O -2.53 2.28 0.10", "imaginary_wavenumber_cm⁻¹": 1276}, "end": {"hydrogen_is": "a hydroxyl", "hydrogen": [{"nearest_O_Å": 0.968, "next_O_Å": 2.55, "between_those_O_Å": 3.36, "nearest_O's_metals": "Ga at 1.84 Å (4 O), Zn at 2.08 Å (4 O)", "Bader_charge_e": 0.57}], "trapped_electrons": {"of_the_highest_filled_level": "Zn with 3 O has 24% (and gains 0.64 e), Zn with 3 O has 17% (and gains 0.39 e)", "closest_of_those_metals": "Zn–Zn at 2.43 Å, against 3.31 in the perfect film"}}, "end_over_the_start_eV": {"r²SCAN": 0.86, "HSE06": 0.89, "DD-PBE0": 0.98, "HISS": 1.2, "HSE06, relaxed": 0.89}, "barrier_eV": {"r²SCAN": 1.75, "HSE06": 1.89, "DD-PBE0": 2.0, "HISS": 2.24, "HSE06, relaxed": 1.89}, "barrier's_range_across_methods": {"eV": 0.49, "percent_of_their_mean": 25}, "zero-point_change_eV": -0.1, "rates": {"100 °C": {"prefactor_THz": 2500.0, "log10_of_the_rate_per_second": {"r²SCAN": -8.2, "HSE06": -10.1, "DD-PBE0": -11.7, "HISS": -14.8, "HSE06, relaxed": -10.1}, "range_in_decades": 6.6, "H's_rate_over_D's": 3.7}, "250 °C": {"prefactor_THz": 740.0, "log10_of_the_rate_per_second": {"r²SCAN": -1.9, "HSE06": -3.3, "DD-PBE0": -4.4, "HISS": -6.7, "HSE06, relaxed": -3.3}, "range_in_decades": 4.7, "H's_rate_over_D's": 2.1}, "400 °C": {"prefactor_THz": 480.0, "log10_of_the_rate_per_second": {"r²SCAN": 1.6, "HSE06": 0.6, "DD-PBE0": -0.3, "HISS": -2.1, "HSE06, relaxed": 0.6}, "range_in_decades": 3.7, "H's_rate_over_D's": 1.8}}}]}], "note_on_the_runs": "A run of rough relaxations has up to four, with the time of all and the steps of the longest.", "run_times": ["rough r²SCAN relaxations of a search, in our DFT code, 9 runs (162 atoms): 527 to 1,089 s each on 4 vCPUs (AMD EPYC, Intel Xeon).", "rough r²SCAN bands, with their saddles and descents, in our DFT code, 26 runs (162 atoms): 186 to 5,031 s each on 4 vCPUs (AMD EPYC, Intel Xeon).", "r²SCAN saddle search and single point, in our DFT code, 4 runs (162 atoms): 161 to 351 s each on 8 vCPUs (AMD EPYC, Intel Xeon).", "single points in HSE06, DD-PBE0, HISS, with the search for lower states, in our DFT code, 6 runs (162 atoms): 39 to 94 s each on one H100.", "HSE06 saddle search and single point, in our DFT code, 3 runs (162 atoms): 23 to 29 s each on one H100.", "r²SCAN relaxation and single point, in our DFT code, 3 runs (162 atoms): 142 to 528 s each on 8 vCPUs (AMD EPYC, Intel Xeon).", "HSE06 relaxation and single point, in our DFT code, 3 runs (162 atoms): 22 to 35 s each on one H100.", "the whole cell's rough r²SCAN force constants, by finite differences, in our DFT code, 4 runs (162 atoms): 164 to 190 s each on one H100."]}